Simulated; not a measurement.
{"formula": "Mg2Pt2In", "space_group": "Immm", "property": "orbital make-up of the electronic states", "method": {"name": "r²SCAN, with Löwdin's projections of the states", "program": "our DFT code", "known_error": "In our tests on 61 crystals, our DFT code and VASP agreed within 0.05 eV on a centre and 1 point on a share nine times in ten, but another choice of orbitals often changes a share by 10 to 60% of itself, and typically moves a centre by 0.1 eV, or by 0.3 for an early metal's d and 0.7 for a metal's p."}, "notes": ["Our DFT code projects the states on free atoms' orbitals, made orthogonal by Löwdin's method, and our own script averages over energy, so counts and shares are approximate.", "A shell's centre is the mean energy of the middle 80% of its filled states, over all its element's atoms, and its marks are the means around their 10% and 90% points. Its count includes its share of the bonds, so a formally empty shell has one too.", "Energies are from the Fermi level, and states are counted down to −12 eV, or −17 for In 5s and In 5p. A shell may have gaps between its marks, so its centre is a mean and needn't be a level. Weight in a distant band can pull a mark far out, and the centre too.", "Densities of states are of both spins, and are converged to about 5%, except beside narrow peaks and in dips. Those at the Fermi level are averaged over about 0.1 eV, so beside a steep edge they take in its tail.", "The rest of the states lies in shells that aren't named, such as most elements' outer s, or in no orbital, as between the atoms. Most metals' empty p shells aren't projected on, so their neighbours' counts and shares take in part of that weight.", "These states are calculated without spin–orbit coupling, which would split In 5p and Pt 5d."], "values": {"filled_shells": {"Pt 5d": {"electrons_per_atom": 9.2, "centre_eV": -3.51, "lower_mark_eV": -5.0, "upper_mark_eV": -2.0}, "In 5s": {"electrons_per_atom": 1.4, "centre_eV": -6.25, "lower_mark_eV": -8.6, "upper_mark_eV": -1.4}, "In 5p": {"electrons_per_atom": 2.7, "centre_eV": -3.63, "lower_mark_eV": -6.4, "upper_mark_eV": -0.5}}, "states_at_the_fermi_level_per_eV_per_atom": 0.28, "mean_states_per_eV_per_atom_in_ranges_from_the_fermi_level": {"−1.5 to 0 eV": 0.3, "−0.3 to 0 eV": 0.27, "0 to 0.3 eV": 0.29, "0 to 1.5 eV": 0.31}, "shares_at_the_fermi_level_percent": {"In 5p": 36, "Pt 5d": 25, "In 5s": 5, "the rest": 34}, "states_at_the_fermi_level_per_eV_per_atom_of_its_element": {"Pt 5d": 0.18, "In 5s": 0.067, "In 5p": 0.5}}, "structure": {"cell": {"a": 4.373, "b": 5.67, "c": 7.435}, "sites": [["Mg", "4i", 0, 0, 0.3067], ["Pt", "4g", 0, 0.2695, 0], ["In", "2b", 0, 0.5, 0.5]], "relaxed_in": "r²SCAN", "starting_structure": "a guess, made by putting other elements into a known structure and scaling its cell"}, "ground_state": {"method": "r²SCAN", "program": "our DFT code", "energy_above_hull_meV_per_atom": 46, "magnetic_order": "none"}, "notes_on_the_results": {"notes": ["Within 1.5 eV of the Fermi level the density of states, per eV and atom and averaged over about 0.1 eV, is highest (0.36) at +0.90 eV. Within 1.5 eV of the Fermi level it is lowest (0.22) at the upper end of that range."]}, "run_times": {"this_property": ["Our DFT code, r²SCAN single point with density of states (5 atoms, 10×10×10 k-mesh, 19×19×19 k-mesh for the density of states): 20 s on 16 vCPUs (AMD EPYC)."]}}